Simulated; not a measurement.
{"formula": "NaYAt4", "space_group": "P2/m", "property": "orbital make-up of the electronic states", "method": {"name": "r²SCAN+rVV10, with Löwdin's projections of the states", "program": "our DFT code", "known_error": "In our tests on 61 crystals, our DFT code and VASP agreed within 0.05 eV on a centre and 1 point on a share nine times in ten, but another choice of orbitals often changes a share by 10 to 60% of itself, and typically moves a centre by 0.1 eV, or by 0.3 for an early metal's d and 0.7 for a metal's p."}, "notes": ["Our DFT code projects the states on free atoms' orbitals, made orthogonal by Löwdin's method, and our own script averages over energy, so counts and shares are approximate.", "A shell's centre is the mean energy of the middle 80% of its filled states, over all its element's atoms, and its marks are the means around their 10% and 90% points. Its count includes its share of the bonds, so a formally empty shell has one too.", "Energies are from the valence-band top, and states are counted down to −17 eV. A shell may have gaps between its marks, so its centre is a mean and needn't be a level. Weight in a distant band can pull a mark far out, and the centre too.", "The shares of the highest filled and the lowest empty state are means over any states that are degenerate with them. Those within 0.3 eV can differ, since a flatter band nearby can outweigh that state.", "The rest of the states lies in shells that aren't named, such as most elements' outer s, or in no orbital, as between the atoms. Most metals' empty p shells aren't projected on, so their neighbours' counts and shares take in part of that weight.", "The d shell of Y is wide enough to take in part of the neighbours' states, so its weight in the filled states can be too high.", "These states are calculated without spin–orbit coupling, which would split At 6p.", "The remaining notes are on the crystal's structure and ground state.", "Nearly all the compounds of At from which the hull is built are copies of like elements' compounds, so a missing competing phase is likelier than usual.", "Spin–orbit coupling, left out unless a result names it, is strong in At. In our r²SCAN tests it raised four astatides' formation energies by 0.2 eV per At atom, lowered KAtF₄'s by as much, and narrowed the astatides' gaps by up to 0.9 eV.", "The gap in r²SCAN+rVV10 is typically 20 to 30% too narrow, by our tests.", "With spin–orbit coupling a gap in r²SCAN+rVV10 is usually too narrow, so it needn't be nearer the real one than the gap without."], "values": {"filled_shells": {"Y 4d": {"electrons_per_atom": 1.8, "centre_eV": -2.08, "lower_mark_eV": -9.0, "upper_mark_eV": -0.9}, "At 6p": {"electrons_per_atom": 5.4, "centre_eV": -1.49, "lower_mark_eV": -2.7, "upper_mark_eV": -0.4}}, "shares_within_0.3_eV_of_the_valence_band_top_percent": {"At 6p": 98, "Y 4d": 1, "the rest": 1}, "shares_within_0.3_eV_of_the_conduction_band_bottom_percent": {"Y 4d": 87, "At 6p": 6, "the rest": 7}, "shares_of_the_highest_filled_state_percent": {"At 6p": 99, "the rest": 1}, "shares_of_the_lowest_empty_state_percent": {"Y 4d": 88, "At 6p": 4, "the rest": 8}}, "structure": {"cell": {"a": 7.13, "b": 4.475, "c": 7.857, "beta": 89.79}, "sites": [["Na", "1a", 0, 0, 0], ["Y", "1f", 0, 0.5, 0.5], ["At", "2m", 0.2601, 0, 0.6582], ["At", "2n", 0.258, 0.5, 0.1827]], "relaxed_in": "r²SCAN+rVV10", "starting_structure": "a guess, made by putting other elements into another crystal's structure, with its cell estimated from like compounds, by learned potentials and a fit to DFT's volumes"}, "ground_state": {"method": "r²SCAN+rVV10", "program": "our DFT code", "energy_above_hull_meV_per_atom": 12, "magnetic_order": "none"}, "run_times": {"this_property": ["Our DFT code, r²SCAN+rVV10 single point with density of states (6 atoms, 96 k-points, 728-point k-mesh for the density of states): 37 s on 16 vCPUs (Intel Xeon)."]}}